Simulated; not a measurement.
{"material": "Pmc2₁ ScAlN₂(100) [wurtzite (11-20)] on P6₃/mmc InGaO₃(0001)", "family": "junctions of semiconductors and insulators", "design": {"substrate": "InGaO3", "film": "ScAlN2", "fit": 1}, "method": "One abrupt interface between two stoichiometric slabs in vacuum, at 0 K, with the film strained to the substrate. Indices are on the axes of each space group's standard setting. Each crystal was relaxed beforehand in r²SCAN+rVV10 in VASP. The learned potential PET-MAD ranked its faces and endings, and with D3 chose the arrangement, and but for magnetic metals and some other magnets set the film's thinning and inner displacements and each slab's far face, which DFT holds as they are. r²SCAN+rVV10 in our DFT code (PAW, 480 eV, dipole correction) relaxed up to 6 Å on each side of the interface, and the same atoms of each slab alone, for up to three pairs of endings. The values are those of the pair with the highest work of separation less the cost of its two cuts, which is the potential's less what the bare slabs gain in DFT. Band edges are those of the unstrained bulk crystals in HSE06, plus any spin–orbit shift from r²SCAN in VASP, lined up by the atoms' potentials in each slab's middle, and followed to the interface along any field there.", "check_against_measurements": {"summary": "The valence offsets were compared with published measurements on 103 pairs, whatever face was measured, and the conduction offsets on 40, many of them derived from measured gaps. They were 0.91 and 0.93 eV off (root mean square). Half of the valence offsets were within 0.38 eV, but 19 missed by over 1 eV, and the worst by 3.9 eV. Sorted afterwards, those with a face that is said to be made neutral by a partly filled plane, or with a warning of a field, did no better than predicting no change, and those with a gap of over 6 eV were about 1.2 eV off. The work and the dipole are unchecked. About a fifth of the library was added after this comparison: most of its magnets, ordered alloys and semimetals, every crystal of over 24 atoms, and those with Pr, Nd or a noble gas.", "properties": {"valence offset": {"bar": "missed, with a mean error in a change of 0.92 eV, against a bar of 0.35 and 1.76 for predicting no change", "least_change_taken_as_resolved": "0.95 eV"}, "conduction offset": {"bar": "missed, with a mean error in a change of 0.70 eV, against a bar of 0.35 and 1.42 for predicting no change", "least_change_taken_as_resolved": "0.95 eV"}}}, "warnings": ["Under this face, ScAlN₂'s ordered cell has planes with unlike shares of Sc and Al, where a random alloy's are alike. So its bare levels and the values belong to this ordering and ending, and needn't be the alloy's.", "ScAlN₂ is a small ordered cell, which stands for a crystal whose mixed atoms are usually disordered. Its gap and band edges may differ from a random one's by a few tenths of an eV.", "Nothing tests how far the two crystals would react in time, or whether this interface could be grown. Other faces, endings or oxygen contents can give very different values."], "caution": "Some of these results are doubtful; see the notes after them.", "substrate": {"formula": "InGaO3", "space_group": "P6_3/mmc", "lattice_lengths_A": [3.322, 3.322, 12.027], "face": "(0001)", "cells_in_the_ending": 2, "outer_planes_before_relaxing": "GaO, O₂ at 2.0 Å", "on_the_relaxed_bare_face": "each element's outermost atom lies at a depth of 0.0 Å for O, 0.7 Å for Ga and 3.5 Å for In", "hse06_gap_eV": 3.3, "r2scan_rvv10_gap_without_spin_orbit_coupling_eV": 2.19, "spin_orbit_coupling_included": true, "bare_ionisation_energy_eV": 8.01, "bare_electron_affinity_eV": 4.71}, "film": {"formula": "ScAlN2", "space_group": "Pmc2_1", "lattice_lengths_A": [3.322, 5.916, 4.934], "face": "(100)", "cells_in_the_ending": 1, "outer_planes_before_relaxing": "Al₂N₂, Sc₂N₂ at 1.7 Å", "on_the_relaxed_bare_face": "each element's outermost atom lies at a depth of 0.0 Å for N, 0.3 Å for Al and 1.6 Å for Sc", "note": "The lattice lengths are the unstrained crystal's, and the bare levels the strained film's.", "hse06_gap_eV": 4.21, "r2scan_rvv10_gap_without_spin_orbit_coupling_eV": 3.37, "spin_orbit_coupling_included": false, "bare_ionisation_energy_eV": 6.84, "bare_electron_affinity_eV": 2.63}, "fit": "2 cells of ScAlN₂(100) on 6 of InGaO₃(0001), with [010] along [01-10], in 57.3 Å² and 186 atoms; the film is strained by +1.0% and −2.8% in the plane and +1.1% along its normal", "values": {"valence_offset_eV": 1.52, "conduction_offset_eV": 2.43, "work_of_separation_J_per_m2": 2.83, "shortest_distance_across_A": 1.71, "interface_dipole_eV": 0.34, "alignment": "staggered (type II), with the lower conduction edge in InGaO₃ and the higher valence edge in ScAlN₂"}, "standard_errors": {}, "definitions": {"valence_offset_eV": "The film's valence edge less the substrate's.", "conduction_offset_eV": "The film's conduction edge less the substrate's.", "work_of_separation_J_per_m2": "The energy to part the interface into two relaxed slabs, with the film still strained.", "shortest_distance_across_A": "The shortest distance between an atom of the substrate and one of the film.", "interface_dipole_eV": "How far joining raises the film's levels against the substrate's, from where a common vacuum level puts them."}, "search": ["the learned potential PET-MAD, with D3's dispersion, relaxed 32 placings of 2 pairs of endings, and has a work of separation of 2.83 J/m² for this one", "InGaO₃(0001) is made neutral by a partly filled outer plane, and ends, before relaxing and in 2 cells of its face, in GaO, O₂ at 2.0 Å", "ScAlN₂ ends, before relaxing and in one cell of its face, in Al₂N₂, Sc₂N₂ at 1.7 Å", "ScAlN₂'s indices are on its ordered cell's axes, and its (100) is the (11-20) face of its parent wurtzite"], "other_endings": ["in the same DFT with ScAlN₂ ending in Sc₂N₂, Al₂N₂ at 1.7 Å, which ranks 0.59 J/m² behind: valence offset +1.89 eV, conduction offset +2.81 eV, dipole −2.22 eV and work of separation 2.24 J/m², with a bare ionisation energy of 3.90 eV for ScAlN₂ and N–Ga nearest across (its joined cell's furthest atom, of Ga, moved 2.15 Å; less sure, for a rearranged joined cell)"], "bonding": "shortest distance across 1.71 Å (Al–O, the film's atom first); contacts within 1.17 times their covalent radii and 0.7 Å of both atoms' shortest: Al–O 5.2 per nm² at 1.71–1.80 Å, N–Ga 5.2 per nm² at 1.92 Å", "structure": {"cell_A": [[-4.982, -2.877, 0.0], [4.982, -8.63, 0.0], [0.0, 0.0, 51.84]], "symbols": "Ga O O O In In O O Ga O Ga O O O In In O O Ga O Ga O O O In In O O O Ga Ga O O O In In O O Ga O Ga O O O In In O O Ga O Ga O O O In In O O O Ga Ga O O O In In O O Ga O Ga O O O In In O O Ga O Ga O O O In In O O O Ga Sc Sc N N Al Al N N Sc Sc N N Al Al N N Sc Sc N N Al Al N N Sc Sc N N Al Al N N Sc Sc N N Al Al N N Sc Sc N N Al Al N N Sc Sc N N Al Al N N Sc Sc N N Al Al N N Sc Sc N N Al Al N N Sc Sc N N Al Al N N Sc Sc N N Al Al N N Sc Sc N N Al Al N N", "substrate_atoms": 90, "positions_from_the_learned_potential_A": [[0.37, -7.46, 7.4], [-0.4, -5.99, 6.69], [1.62, -4.82, 9.26], [0.04, -7.65, 9.18], [3.28, -5.78, 10.21], [0.03, -5.73, 10.37], [-0.01, -3.84, 11.38], [-1.65, -6.7, 11.3], [-0.0, -3.84, 13.3], [-1.66, -8.63, 13.3], [-1.66, -6.71, 13.3], [-0.0, -5.75, 13.3], [-0.0, -3.84, 15.25], [-1.66, -6.71, 15.25], [-1.66, -8.63, 16.3], [-0.0, -5.75, 16.3], [1.66, -4.79, 17.35], [-0.0, -7.67, 17.35], [1.66, -4.79, 19.31], [-1.66, -8.63, 19.31], [-0.0, -7.67, 19.31], [-0.0, -5.75, 19.31], [1.71, -4.81, 21.26], [-0.07, -7.76, 21.29], [3.28, -5.81, 22.44], [0.06, -5.72, 22.32], [0.04, -3.79, 23.29], [-1.57, -6.7, 23.35], [2.64, -5.43, 25.51], [-1.52, -6.79, 25.18], [-1.29, -4.58, 7.4], [-2.06, -3.11, 6.69], [-0.04, -1.94, 9.26], [-1.62, -4.77, 9.18], [1.62, -2.9, 10.21], [-1.63, -2.86, 10.37], [3.31, -9.59, 11.38], [-3.31, -3.83, 11.3], [-1.66, -0.96, 13.3], [1.66, -2.88, 13.3], [-3.32, -3.84, 13.3], [-1.66, -2.88, 13.3], [-1.66, -0.96, 15.25], [-3.32, -3.84, 15.25], [1.66, -2.88, 16.3], [-1.66, -2.88, 16.3], [-0.0, -1.92, 17.35], [-1.66, -4.79, 17.35], [-0.0, -1.92, 19.31], [1.66, -2.88, 19.31], [-1.66, -4.79, 19.31], [-1.66, -2.88, 19.31], [-0.0, -1.87, 21.27], [-1.69, -4.8, 21.28], [1.66, -2.9, 22.29], [-1.6, -2.87, 22.35], [3.18, -9.47, 23.41], [-3.31, -3.73, 23.37], [-2.33, -5.13, 25.64], [-3.3, -3.64, 25.2], [-2.95, -1.71, 7.4], [1.26, -8.86, 6.69], [3.28, -7.69, 9.26], [1.7, -10.52, 9.18], [4.94, -8.65, 10.21], [1.69, -8.61, 10.37], [1.65, -6.72, 11.38], [0.01, -9.58, 11.3], [1.66, -6.71, 13.3], [0.0, 0.0, 13.3], [-0.0, -9.59, 13.3], [1.66, -8.63, 13.3], [1.66, -6.71, 15.25], [-0.0, -9.59, 15.25], [0.0, 0.0, 16.3], [1.66, -8.63, 16.3], [3.32, -7.67, 17.35], [1.66, -10.55, 17.35], [3.32, -7.67, 19.31], [0.0, 0.0, 19.31], [1.66, -10.55, 19.31], [1.66, -8.63, 19.31], [3.38, -7.64, 21.23], [1.68, -10.52, 21.3], [0.0, -11.49, 22.23], [1.68, -8.57, 22.15], [1.61, -6.84, 23.32], [-0.39, -9.97, 23.75], [-0.14, -0.79, 25.63], [3.53, -8.23, 24.83], [-3.32, -3.35, 45.15], [3.66, -7.95, 45.14], [0.19, -9.5, 45.01], [-0.25, -1.12, 45.01], [1.25, -9.43, 43.45], [1.66, -6.32, 43.45], [-2.68, -2.38, 43.49], [2.49, -8.02, 43.48], [-3.29, -3.37, 41.77], [3.65, -7.98, 41.77], [0.32, -9.53, 41.75], [-0.29, -1.24, 41.75], [1.29, -9.45, 40.09], [1.65, -6.36, 40.09], [-2.67, -2.4, 40.09], [2.5, -8.03, 40.09], [-3.29, -3.38, 38.41], [3.66, -7.99, 38.41], [0.32, -9.54, 38.41], [-0.29, -1.25, 38.41], [1.29, -9.45, 36.73], [1.65, -6.36, 36.73], [-2.67, -2.4, 36.73], [2.5, -8.03, 36.73], [-3.29, -3.38, 35.05], [3.66, -7.99, 35.05], [0.32, -9.54, 35.05], [-0.29, -1.25, 35.05], [1.29, -9.45, 33.37], [1.65, -6.36, 33.37], [-2.67, -2.4, 33.37], [2.5, -8.03, 33.37], [-3.29, -3.38, 31.69], [3.66, -7.99, 31.69], [0.32, -9.54, 31.69], [-0.29, -1.25, 31.69], [1.3, -9.44, 30.03], [1.65, -6.38, 30.02], [-2.7, -2.39, 29.99], [2.52, -8.04, 29.99], [-3.35, -3.38, 28.34], [3.62, -7.86, 28.26], [0.35, -9.48, 28.3], [-0.38, -1.1, 28.45], [1.46, -9.45, 26.84], [1.64, -6.3, 26.58], [-2.67, -2.38, 26.5], [2.47, -8.02, 26.41], [-0.83, -7.67, 45.15], [1.17, -3.64, 45.14], [-2.3, -5.19, 45.01], [2.24, -5.44, 45.01], [-1.25, -5.12, 43.45], [-0.83, -2.0, 43.45], [-0.19, -6.69, 43.49], [-0.0, -3.71, 43.48], [-0.8, -7.68, 41.77], [1.16, -3.67, 41.77], [-2.18, -5.21, 41.75], [2.2, -5.56, 41.75], [-1.2, -5.14, 40.09], [-0.84, -2.05, 40.09], [-0.18, -6.71, 40.09], [0.01, -3.72, 40.09], [-0.8, -7.69, 38.41], [1.17, -3.68, 38.41], [-2.17, -5.23, 38.41], [2.2, -5.56, 38.41], [-1.2, -5.14, 36.73], [-0.84, -2.05, 36.73], [-0.18, -6.71, 36.73], [0.01, -3.72, 36.73], [-0.8, -7.69, 35.05], [1.17, -3.68, 35.05], [-2.17, -5.23, 35.05], [2.2, -5.56, 35.05], [-1.2, -5.14, 33.37], [-0.84, -2.05, 33.37], [-0.18, -6.71, 33.37], [0.01, -3.72, 33.37], [-0.8, -7.69, 31.69], [1.17, -3.68, 31.69], [-2.17, -5.23, 31.69], [2.2, -5.56, 31.69], [-1.18, -5.13, 30.06], [-0.86, -2.04, 30.02], [-0.18, -6.74, 29.98], [0.01, -3.71, 30.03], [-0.8, -7.65, 28.22], [1.25, -3.71, 28.35], [-2.19, -5.15, 28.48], [2.26, -5.67, 28.36], [-1.11, -4.93, 26.93], [-0.79, -2.01, 26.78], [-0.2, -6.55, 26.56], [0.04, -3.59, 26.84]], "relaxed_positions_A": [[0.37, -7.46, 7.4], [-0.4, -5.99, 6.69], [1.62, -4.82, 9.26], [0.04, -7.65, 9.18], [3.28, -5.78, 10.21], [0.03, -5.73, 10.37], [-0.01, -3.84, 11.38], [-1.65, -6.7, 11.3], [0.0, -3.84, 13.3], [-1.66, -8.63, 13.3], [-1.66, -6.71, 13.3], [0.0, -5.75, 13.3], [0.0, -3.84, 15.25], [-1.66, -6.71, 15.25], [-1.66, -8.63, 16.3], [0.0, -5.75, 16.3], [1.66, -4.79, 17.35], [0.0, -7.67, 17.35], [1.66, -4.79, 19.31], [-1.66, -8.63, 19.31], [0.0, -7.67, 19.31], [0.0, -5.75, 19.31], [1.71, -4.81, 21.26], [-0.07, -7.75, 21.28], [3.27, -5.81, 22.45], [0.05, -5.72, 22.32], [0.03, -3.8, 23.3], [-1.58, -6.71, 23.34], [2.75, -5.47, 25.54], [-1.49, -6.79, 25.17], [-1.29, -4.58, 7.4], [-2.06, -3.11, 6.69], [-0.04, -1.94, 9.26], [-1.62, -4.77, 9.18], [1.62, -2.9, 10.21], [-1.63, -2.86, 10.37], [3.31, -9.59, 11.38], [-3.31, -3.83, 11.3], [-1.66, -0.96, 13.3], [1.66, -2.88, 13.3], [-3.32, -3.84, 13.3], [-1.66, -2.88, 13.3], [-1.66, -0.96, 15.25], [-3.32, -3.84, 15.25], [1.66, -2.88, 16.3], [-1.66, -2.88, 16.3], [0.0, -1.92, 17.35], [-1.66, -4.79, 17.35], [0.0, -1.92, 19.31], [1.66, -2.88, 19.31], [-1.66, -4.79, 19.31], [-1.66, -2.88, 19.31], [-0.01, -1.87, 21.26], [-1.7, -4.8, 21.27], [1.66, -2.89, 22.31], [-1.6, -2.86, 22.36], [3.19, -9.47, 23.41], [-3.31, -3.74, 23.37], [-2.3, -5.13, 25.63], [-3.29, -3.64, 25.21], [-2.95, -1.71, 7.4], [1.26, -8.86, 6.69], [3.28, -7.69, 9.26], [1.7, -10.52, 9.18], [4.94, -8.65, 10.21], [1.69, -8.61, 10.37], [1.65, -6.72, 11.38], [0.01, -9.58, 11.3], [1.66, -6.71, 13.3], [0.0, 0.0, 13.3], [0.0, -9.59, 13.3], [1.66, -8.63, 13.3], [1.66, -6.71, 15.25], [0.0, -9.59, 15.25], [0.0, 0.0, 16.3], [1.66, -8.63, 16.3], [3.32, -7.67, 17.35], [1.66, -10.55, 17.35], [3.32, -7.67, 19.31], [0.0, 0.0, 19.31], [1.66, -10.55, 19.31], [1.66, -8.63, 19.31], [3.36, -7.65, 21.22], [1.68, -10.52, 21.29], [0.0, -11.49, 22.23], [1.66, -8.58, 22.17], [1.6, -6.83, 23.32], [-0.37, -9.96, 23.73], [-0.12, -0.77, 25.63], [3.55, -8.22, 24.83], [-3.32, -3.35, 45.14], [3.66, -7.94, 45.14], [0.19, -9.49, 45.01], [-0.25, -1.12, 45.01], [1.25, -9.43, 43.44], [1.66, -6.31, 43.44], [-2.68, -2.37, 43.48], [2.49, -8.01, 43.48], [-3.29, -3.36, 41.77], [3.66, -7.97, 41.77], [0.32, -9.52, 41.74], [-0.29, -1.23, 41.74], [1.29, -9.45, 40.09], [1.65, -6.35, 40.09], [-2.67, -2.39, 40.09], [2.5, -8.02, 40.09], [-3.29, -3.37, 38.41], [3.66, -7.98, 38.41], [0.32, -9.54, 38.41], [-0.29, -1.24, 38.41], [1.29, -9.45, 36.73], [1.65, -6.35, 36.73], [-2.67, -2.39, 36.73], [2.5, -8.02, 36.73], [-3.29, -3.37, 35.05], [3.66, -7.98, 35.05], [0.32, -9.54, 35.05], [-0.29, -1.24, 35.05], [1.29, -9.45, 33.37], [1.65, -6.35, 33.37], [-2.67, -2.39, 33.37], [2.5, -8.02, 33.37], [-3.29, -3.37, 31.69], [3.66, -7.98, 31.69], [0.32, -9.54, 31.69], [-0.29, -1.24, 31.69], [1.3, -9.43, 30.02], [1.65, -6.38, 30.02], [-2.69, -2.39, 29.98], [2.52, -8.04, 29.98], [-3.33, -3.38, 28.32], [3.63, -7.87, 28.26], [0.35, -9.47, 28.29], [-0.36, -1.11, 28.44], [1.45, -9.44, 26.82], [1.68, -6.29, 26.58], [-2.65, -2.37, 26.49], [2.48, -8.02, 26.41], [-0.83, -7.66, 45.14], [1.17, -3.63, 45.14], [-2.3, -5.18, 45.01], [2.24, -5.43, 45.01], [-1.25, -5.11, 43.44], [-0.83, -1.99, 43.44], [-0.19, -6.68, 43.48], [-0.0, -3.7, 43.48], [-0.8, -7.67, 41.77], [1.16, -3.66, 41.77], [-2.17, -5.2, 41.74], [2.2, -5.55, 41.74], [-1.2, -5.13, 40.09], [-0.84, -2.04, 40.09], [-0.17, -6.71, 40.09], [0.01, -3.71, 40.09], [-0.8, -7.68, 38.41], [1.17, -3.67, 38.41], [-2.17, -5.22, 38.41], [2.2, -5.55, 38.41], [-1.2, -5.13, 36.73], [-0.84, -2.04, 36.73], [-0.17, -6.71, 36.73], [0.01, -3.71, 36.73], [-0.8, -7.68, 35.05], [1.17, -3.67, 35.05], [-2.17, -5.22, 35.05], [2.2, -5.55, 35.05], [-1.2, -5.13, 33.37], [-0.84, -2.04, 33.37], [-0.17, -6.71, 33.37], [0.01, -3.71, 33.37], [-0.8, -7.68, 31.69], [1.17, -3.67, 31.69], [-2.17, -5.22, 31.69], [2.2, -5.55, 31.69], [-1.18, -5.13, 30.06], [-0.85, -2.04, 30.02], [-0.18, -6.74, 29.97], [0.02, -3.71, 30.02], [-0.81, -7.64, 28.21], [1.25, -3.69, 28.35], [-2.17, -5.15, 28.46], [2.26, -5.64, 28.36], [-1.09, -4.92, 26.92], [-0.78, -2.0, 26.77], [-0.16, -6.53, 26.55], [0.06, -3.57, 26.81]], "largest_force_eV_per_A": 0.07}, "notes_on_the_results": {"warnings": ["InGaO₃'s bare levels, and so the dipole, are those of its partly filled plane, and may be far from a real surface's. So may the line-up, where the crystals hardly bond.", "The joined cell has rearranged, moving an atom of Ga in InGaO₃ by 2.1 Å, and another search could end elsewhere.", "The crystals have begun to react or mix, and the values include that. These atoms have lost at least half of their shortest bonds to their own crystal, and are bonded to the other: 1 O of InGaO₃ (from Ga to Al)."]}, "run_times": ["structure search with the learned potential PET-MAD and D3 (186 atoms): 575 s on 16 vCPUs (AMD EPYC).", "r²SCAN+rVV10 potentials and edges of a bulk crystal in our DFT code, 2 runs (8 to 10 atoms): 4 to 6 s each on 16 vCPUs (AMD EPYC).", "HSE06 band edges of a bulk crystal in our DFT code, 2 runs (8 to 10 atoms): 5 to 8 s each on 16 vCPUs (AMD EPYC).", "r²SCAN+rVV10 relaxation of a slab in our DFT code, 5 runs (90 to 186 atoms): 66 to 463 s each on 16 vCPUs (AMD EPYC, Intel Xeon).", "r²SCAN+rVV10 single point of a slab in our DFT code, 5 runs (90 to 186 atoms): 28 to 432 s each on 16 vCPUs (AMD EPYC)."]}